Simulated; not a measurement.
{"series": "Local modes of N_i–N_i in wurtzite GaN, by charge", "what_changes": "the charge", "about": "These values are gathered from the members' own records, and the series may have further members that aren't given here. A pair of members is compared in the methods that have both. The methods disagree on it if two put it in opposite orders, each by more than any stated margin, and it's otherwise too close to tell if one is within that margin. Signs are counted likewise. A percentage is null where the mean size is within the margin. Agreement between methods doesn't show that they're right.", "quantities": [{"quantity": "the harmonic wavenumber of the highest local vibrational mode of the defect's light atoms and their neighbours, in cm⁻¹", "methods_and_checks": ["Plane-wave PAW DFT in VASP, by finite displacements, in cells of 64 to 224 sites. Each method relaxes the defect itself, on one fixed lattice. A mode counts as local only outside the host's phonon bands, so a defect with none may still vibrate faster than one whose mode lies in a gap between them. Another method's value is for the mode that is highest in r²SCAN, though it may not be that method's own highest. It's r²SCAN's value times their ratio, which may be from a smaller cell or fewer k-points. A small v is a vacancy. For modes of heavier atoms, r²SCAN passed a check against 45 measured lines in semiconductors, with none in an oxide. It found no mode for one. Its harmonic values of the rest were 2.0% off on average and 9% at worst, and its changes between defects in one host were 8% off, with the right sign in 269 of the 270 that were over 3%. HSE06 was about 2% off, and PBEsol and RPBE 3 to 4% too low."], "members": [{"member": "0", "note": "In r²SCAN it lies 110% above the host's phonon bands. The light atom with the largest share is N (50%), which is nearest to N at 1.24 Å and N at 1.36 Å.", "r²SCAN": 1555.0, "HSE06": 1652.0, "PBEsol": 1533.0, "RPBE": 1517.0}, {"member": "+1", "note": "In r²SCAN it lies 69% above the host's phonon bands. The light atom with the largest share is N (54%), which is nearest to N at 1.35 Å and N at 1.40 Å.", "r²SCAN": 1256.0, "HSE06": 1317.0, "PBEsol": 1225.0, "RPBE": 1214.0}, {"member": "+2", "note": "In r²SCAN it lies 87% above the host's phonon bands. The light atom with the largest share is N (57%), which is nearest to N at 1.28 Å and N at 1.34 Å.", "r²SCAN": 1387.0, "HSE06": 1496.0, "PBEsol": 1387.0, "RPBE": 1365.0}], "agreement": {"margin": 10.0, "all methods": {"on_each_member's_sign": {"agree": 3, "disagree": 0}, "on_each_pair's_order": {"agree": 3, "disagree": 0}}, "HSE06 against r²SCAN": {"on_each_member's_sign": {"agree": 3, "disagree": 0}, "on_each_pair's_order": {"agree": 3, "disagree": 0}, "mean_difference": 89.0, "mean_absolute_difference_as_percent_of_the_mean_size": 6.4, "mean_absolute_difference_in_changes_between_members_as_percent_of_their_mean_size": 16.1}, "PBEsol against r²SCAN": {"on_each_member's_sign": {"agree": 3, "disagree": 0}, "on_each_pair's_order": {"agree": 3, "disagree": 0}, "mean_difference": -17.7, "mean_absolute_difference_as_percent_of_the_mean_size": 1.3, "mean_absolute_difference_in_changes_between_members_as_percent_of_their_mean_size": 10.4}, "RPBE against r²SCAN": {"on_each_member's_sign": {"agree": 3, "disagree": 0}, "on_each_pair's_order": {"agree": 3, "disagree": 0}, "mean_difference": -34.0, "mean_absolute_difference_as_percent_of_the_mean_size": 2.4, "mean_absolute_difference_in_changes_between_members_as_percent_of_their_mean_size": 6.7}}}]}